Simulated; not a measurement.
{"material": "P2₁/m ZrTe₃(10-1) on F-43m HfPdSn(110)", "family": "metals on semiconductors and insulators", "design": {"substrate": "HfPdSn", "film": "ZrTe3", "fit": 1}, "method": "One abrupt interface between two stoichiometric slabs in vacuum, at 0 K, with the film strained to the substrate. Indices are on the axes of each space group's standard setting. Each crystal was relaxed beforehand in r²SCAN+rVV10 in VASP. The learned potential PET-MAD ranked its faces and endings, and with D3 chose the arrangement, and but for magnetic metals and some other magnets set the film's thinning and inner displacements and each slab's far face, which DFT holds as they are. r²SCAN+rVV10 in our DFT code (PAW, 480 eV, dipole correction) relaxed up to 6 Å on each side of the interface, and the same atoms of each slab alone, for up to three pairs of endings. The values are those of the pair with the highest work of separation less the cost of its two cuts, which is the potential's less what the bare slabs gain in DFT. Band edges are those of the unstrained bulk crystals in HSE06, plus any spin–orbit shift from r²SCAN in VASP, lined up by the atoms' potentials in each slab's middle, and followed to the interface along any field there.", "check_against_measurements": {"summary": "The barriers were compared with published measurements on 249 pairs, whatever face was measured and with a pair's two barriers related by its measured gap, and were 0.45 eV off for electrons and 0.53 for holes (root mean square), with the largest misses on wide gaps. Their differences between two substrates under one metal beat predicting none, though for electrons only narrowly without the gaps of over 5 eV, but those between two metals on one substrate didn't: they were 0.44 eV off against 0.38, though 70% of those measured at 0.2 eV or more had the right sign. The works were compared with those of 62 pairs, mostly from liquid drops on ceramics or glass and then raised by 28% (the median by which the solid metals' calculated surface energies exceed their liquids' measured surface tensions), and were 0.76 J/m² too high on average, most of all on nitrides, SiC and diamond, and their differences were worse than predicting none (1.04 against 0.54 J/m²). The dipole is unchecked. Where two metals' barriers were calculated to differ by 0.65 eV or more, the measured difference was typically a third of that, so a ranking of metals is the calculation's, and may not hold in real contacts. The 25 electron barriers that were calculated at 0.6 eV or less, with 1.5 eV or more for holes, were 0.5 eV too low on average. About a fifth of the library was added after this comparison: most of its magnets, ordered alloys and semimetals, every crystal of over 24 atoms, and those with Pr, Nd or a noble gas. Eleven electron barriers with those metals, seven of them Cr's, were then 0.77 eV off, or 0.43 without Cr on BN, which was 2.2 eV too low. Three more were stopped unfinished.", "properties": {"electron barrier": {"bar": "missed, with an error in a change of substrate of 0.63 eV, against a bar of 0.40 and 1.31 for predicting no change", "least_change_taken_as_resolved": "0.65 eV"}, "hole barrier": {"bar": "missed, with an error in a change of substrate of 0.80 eV, against a bar of 0.40 and 1.71 for predicting no change", "least_change_taken_as_resolved": "0.8 eV"}}, "failed": {"a barrier's change between two metals on one substrate": "an error of 0.44 eV, against a bar of 0.40 and 0.38 for predicting no change", "work of separation": "an error in a change of 1.04 J/m², against a bar of 0.45 and 0.54 for predicting no change"}}, "known_limit": "Against measurements of liquid metals on crystals with a gap, this method's works of separation did worse than predicting no change. They are those of ideal, clean faces, and can be many times the measured ones, above all on diamond, SiC and nitrides. Our DFT code often warns that a k-mesh, which is shifted off Γ, lacks the crystal's symmetry. For 107 bulk crystals with that warning, the HSE06 gaps were within 0.1 eV of VASP's. Its effect on the slabs is untested.", "warnings": ["Nothing tests how far the two crystals would react in time, or whether this interface could be grown. Other faces, endings or oxygen contents can give very different values."], "caution": "Some of these results are doubtful; see the notes after them.", "substrate": {"formula": "HfPdSn", "space_group": "F-43m", "lattice_lengths_A": [6.301, 6.301, 6.301], "face": "(110)", "cells_in_the_ending": 1, "outer_planes_before_relaxing": "HfPdSn, HfPdSn at 2.2 Å", "on_the_relaxed_bare_face": "each element's outermost atom lies at a depth of 0.0 Å for Sn, 0.3 Å for Pd and 0.3 Å for Hf", "hse06_gap_eV": 0.58, "r2scan_rvv10_gap_without_spin_orbit_coupling_eV": 0.48, "spin_orbit_coupling_included": true, "bare_ionisation_energy_eV": 4.68, "bare_electron_affinity_eV": 4.1}, "film": {"formula": "ZrTe3", "space_group": "P2_1/m", "lattice_lengths_A": [5.916, 3.972, 10.22], "face": "(10-1)", "cells_in_the_ending": 1, "outer_planes_before_relaxing": "Te₃, Zr at 0.9 Å, Zr at 2.2 Å, Te₃ at 2.9 Å", "on_the_relaxed_bare_face": "each element's outermost atom lies at a depth of 0.0 Å for Te and 1.1 Å for Zr", "note": "The lattice lengths are the unstrained crystal's, and the bare levels the strained film's.", "bare_work_function_eV": 4.63}, "fit": "2 cells of ZrTe₃(10-1) on 3 of HfPdSn(110), with [010] along [1-1-2], in 84.2 Å² and 138 atoms; the film is strained by −1.7% and −2.9% in the plane and +1.1% along its normal", "values": {"electron_barrier_eV": 0.19, "hole_barrier_eV": 0.4, "work_of_separation_J_per_m2": 1.85, "shortest_distance_across_A": 2.65, "interface_dipole_eV": 0.35}, "standard_errors": {}, "definitions": {"electron_barrier_eV": "The substrate's conduction edge less the Fermi level.", "hole_barrier_eV": "The Fermi level less the substrate's valence edge.", "work_of_separation_J_per_m2": "The energy to part the interface into two relaxed slabs, with the film still strained.", "shortest_distance_across_A": "The shortest distance between an atom of the substrate and one of the film.", "interface_dipole_eV": "How far joining raises the film's levels against the substrate's, from where a common vacuum level puts them."}, "search": ["the learned potential PET-MAD, with D3's dispersion, relaxed 32 placings, and has a work of separation of 1.79 J/m² for this one", "HfPdSn ends, before relaxing and in one cell of its face, in HfPdSn, HfPdSn at 2.2 Å", "ZrTe₃ ends, before relaxing and in one cell of its face, in Te₃, Zr at 0.9 Å, Zr at 2.2 Å, Te₃ at 2.9 Å"], "other_endings": [], "bonding": "shortest distance across 2.65 Å (Te–Pd, the film's atom first); contacts within 1.17 times their covalent radii and 0.7 Å of both atoms' shortest: Te–Pd 3.6 per nm² at 2.65–2.75 Å, Te–Sn 3.6 per nm² at 2.81–3.02 Å, Te–Hf 8.3 per nm² at 2.91–3.16 Å", "structure": {"cell_A": [[4.456, 6.301, 0.0], [-8.911, 6.301, 0.0], [0.0, 0.0, 50.4]], "symbols": "Hf Pd Sn Hf Pd Sn Hf Pd Sn Hf Pd Sn Hf Pd Sn Hf Pd Sn Hf Pd Sn Hf Pd Sn Hf Pd Sn Hf Pd Sn Hf Pd Sn Hf Pd Sn Hf Pd Sn Hf Pd Sn Hf Pd Sn Hf Pd Sn Hf Pd Sn Hf Pd Sn Hf Pd Sn Hf Pd Sn Hf Pd Sn Hf Pd Sn Hf Pd Sn Hf Pd Sn Hf Pd Sn Hf Pd Sn Hf Pd Sn Hf Pd Sn Hf Pd Sn Hf Pd Sn Te Te Te Zr Zr Te Te Te Te Te Te Zr Zr Te Te Te Te Te Te Zr Zr Te Te Te Te Te Te Zr Zr Te Te Te Te Te Te Zr Zr Te Te Te Te Te Te Zr Zr Te Te Te", "substrate_atoms": 90, "positions_from_the_learned_potential_A": [[-2.22, 9.42, 7.2], [0.0, 7.85, 7.17], [-2.23, 6.2, 6.89], [-4.45, 6.3, 9.27], [-6.68, 4.73, 9.34], [-4.46, 9.46, 9.32], [-2.23, 9.45, 11.54], [-4.46, 7.88, 11.54], [-2.23, 6.3, 11.54], [-0.0, 6.3, 13.77], [-2.23, 11.03, 13.77], [-4.46, 9.45, 13.77], [-2.23, 9.45, 16.0], [-4.46, 7.88, 16.0], [-2.23, 6.3, 16.0], [-4.46, 6.3, 18.23], [-2.23, 11.03, 18.23], [-0.0, 9.45, 18.23], [-2.23, 9.45, 20.45], [-0.0, 7.88, 20.45], [-2.23, 6.3, 20.45], [-4.46, 6.3, 22.68], [-6.69, 4.74, 22.68], [-4.45, 9.44, 22.68], [-2.21, 9.43, 24.85], [-4.46, 7.84, 24.91], [-2.23, 6.3, 24.94], [-4.49, 6.33, 27.24], [-6.64, 4.76, 27.04], [-4.44, 9.6, 26.92], [-6.68, 9.42, 7.2], [-4.45, 7.85, 7.17], [-6.68, 6.2, 6.89], [-8.91, 6.3, 9.27], [2.23, 4.73, 9.34], [-0.0, 3.16, 9.32], [2.23, 3.15, 11.54], [-0.0, 1.58, 11.54], [-6.68, 6.3, 11.54], [-4.46, 6.3, 13.77], [2.23, 4.73, 13.77], [-0.0, 3.15, 13.77], [2.23, 3.15, 16.0], [-0.0, 1.58, 16.0], [-6.68, 6.3, 16.0], [0.0, 0.0, 18.23], [2.23, 4.73, 18.23], [-4.46, 9.45, 18.23], [-6.68, 9.45, 20.45], [-4.46, 7.88, 20.45], [-6.68, 6.3, 20.45], [0.0, 0.01, 22.69], [2.23, 4.72, 22.65], [-0.01, 3.14, 22.69], [-6.68, 9.43, 24.84], [-0.0, 1.56, 24.96], [-6.71, 6.31, 24.93], [0.0, 0.08, 27.41], [2.27, 4.79, 26.91], [-0.0, 3.35, 26.96], [-2.22, 3.12, 7.2], [0.0, 1.55, 7.17], [2.23, 6.2, 6.89], [0.0, 6.3, 9.27], [-2.23, 4.73, 9.34], [-4.46, 3.16, 9.32], [-2.23, 3.15, 11.54], [-0.0, 7.88, 11.54], [2.23, 6.3, 11.54], [-4.46, 12.6, 13.77], [-2.23, 4.73, 13.77], [-0.0, 9.45, 13.77], [-2.23, 3.15, 16.0], [-0.0, 7.88, 16.0], [2.23, 6.3, 16.0], [-0.0, 6.3, 18.23], [-2.23, 4.73, 18.23], [-0.0, 3.15, 18.23], [-2.23, 3.15, 20.45], [-0.0, 1.58, 20.45], [2.23, 6.3, 20.45], [0.0, 6.29, 22.66], [-2.23, 4.73, 22.69], [-4.46, 3.16, 22.66], [-2.23, 3.16, 24.9], [-0.01, 7.86, 24.85], [2.23, 6.35, 24.85], [0.01, 6.44, 27.24], [-2.25, 4.83, 27.15], [-4.44, 3.17, 27.04], [-8.48, 6.06, 43.51], [-4.89, 5.88, 43.24], [-2.73, 1.99, 43.42], [0.01, 2.42, 42.43], [-6.76, 4.84, 41.24], [-3.89, 5.17, 40.73], [-2.18, 1.6, 40.65], [-7.26, 7.56, 40.24], [-6.61, 4.74, 38.09], [-2.87, 4.48, 37.82], [-1.07, 0.8, 37.8], [-7.15, 7.48, 37.16], [-4.8, 3.46, 35.83], [-1.97, 3.83, 35.21], [-0.17, 0.17, 35.17], [-5.34, 6.2, 34.91], [-4.76, 3.42, 32.66], [-0.9, 3.06, 32.62], [-8.12, 5.77, 32.46], [-5.31, 6.18, 31.79], [-2.78, 2.05, 30.69], [-0.0, 2.26, 29.55], [-7.12, 5.19, 29.6], [-3.25, 4.83, 29.69], [-6.26, 9.21, 43.51], [-2.66, 9.03, 43.24], [-0.5, 5.14, 43.42], [2.23, 5.57, 42.43], [-4.53, 7.99, 41.24], [-1.66, 8.32, 40.73], [0.05, 4.75, 40.65], [-5.03, 10.71, 40.24], [-4.38, 7.89, 38.09], [-0.64, 7.63, 37.82], [1.16, 3.95, 37.8], [-4.92, 10.63, 37.16], [-2.57, 6.61, 35.83], [0.26, 6.98, 35.21], [2.05, 3.32, 35.17], [-3.11, 9.35, 34.91], [-2.5, 6.58, 32.65], [1.32, 6.23, 32.58], [-5.88, 8.93, 32.43], [-3.1, 9.32, 31.68], [-0.55, 5.14, 30.69], [2.04, 5.75, 29.35], [-4.8, 8.22, 29.41], [-1.02, 7.88, 29.59]], "relaxed_positions_A": [[-2.22, 9.42, 7.2], [0.0, 7.85, 7.17], [-2.23, 6.2, 6.89], [-4.45, 6.3, 9.27], [-6.68, 4.73, 9.34], [-4.46, 9.46, 9.32], [-2.23, 9.45, 11.54], [-4.46, 7.88, 11.54], [-2.23, 6.3, 11.54], [0.0, 6.3, 13.77], [-2.23, 11.03, 13.77], [-4.46, 9.45, 13.77], [-2.23, 9.45, 16.0], [-4.46, 7.88, 16.0], [-2.23, 6.3, 16.0], [-4.46, 6.3, 18.23], [-2.23, 11.03, 18.23], [0.0, 9.45, 18.23], [-2.23, 9.45, 20.45], [0.0, 7.88, 20.45], [-2.23, 6.3, 20.45], [-4.46, 6.29, 22.69], [-6.68, 4.73, 22.67], [-4.45, 9.44, 22.68], [-2.23, 9.43, 24.88], [-4.45, 7.84, 24.94], [-2.24, 6.29, 24.95], [-4.48, 6.33, 27.27], [-6.66, 4.8, 27.04], [-4.44, 9.63, 26.93], [-6.68, 9.42, 7.2], [-4.45, 7.85, 7.17], [-6.68, 6.2, 6.89], [-8.91, 6.3, 9.27], [2.23, 4.73, 9.34], [0.0, 3.16, 9.32], [2.23, 3.15, 11.54], [0.0, 1.58, 11.54], [-6.68, 6.3, 11.54], [-4.46, 6.3, 13.77], [2.23, 4.73, 13.77], [0.0, 3.15, 13.77], [2.23, 3.15, 16.0], [0.0, 1.58, 16.0], [-6.68, 6.3, 16.0], [0.0, 0.0, 18.23], [2.23, 4.73, 18.23], [-4.46, 9.45, 18.23], [-6.68, 9.45, 20.45], [-4.46, 7.88, 20.45], [-6.68, 6.3, 20.45], [0.0, 0.01, 22.69], [2.23, 4.72, 22.65], [-0.01, 3.14, 22.69], [-6.68, 9.43, 24.85], [0.0, 1.57, 24.94], [-6.7, 6.32, 24.91], [0.02, 0.08, 27.38], [2.28, 4.8, 26.89], [0.03, 3.32, 26.98], [-2.22, 3.12, 7.2], [0.0, 1.55, 7.17], [2.23, 6.2, 6.89], [0.0, 6.3, 9.27], [-2.23, 4.73, 9.34], [-4.46, 3.16, 9.32], [-2.23, 3.15, 11.54], [0.0, 7.88, 11.54], [2.23, 6.3, 11.54], [-4.46, 12.6, 13.77], [-2.23, 4.73, 13.77], [0.0, 9.45, 13.77], [-2.23, 3.15, 16.0], [0.0, 7.88, 16.0], [2.23, 6.3, 16.0], [0.0, 6.3, 18.23], [-2.23, 4.73, 18.23], [0.0, 3.15, 18.23], [-2.23, 3.15, 20.45], [0.0, 1.58, 20.45], [2.23, 6.3, 20.45], [-0.01, 6.29, 22.68], [-2.23, 4.72, 22.7], [-4.45, 3.15, 22.68], [-2.23, 3.14, 24.94], [-0.02, 7.86, 24.91], [2.24, 6.36, 24.84], [0.04, 6.36, 27.21], [-2.22, 4.79, 27.16], [-4.48, 3.23, 27.01], [-8.47, 6.15, 43.56], [-4.87, 5.96, 43.28], [-2.71, 2.08, 43.46], [0.02, 2.51, 42.47], [-6.74, 4.93, 41.29], [-3.87, 5.26, 40.78], [-2.17, 1.69, 40.69], [-7.25, 7.64, 40.29], [-6.6, 4.83, 38.13], [-2.86, 4.57, 37.86], [-1.05, 0.89, 37.84], [-7.14, 7.57, 37.21], [-4.78, 3.55, 35.88], [-1.95, 3.92, 35.25], [-0.16, 0.26, 35.22], [-5.32, 6.29, 34.96], [-4.73, 3.5, 32.66], [-0.91, 3.14, 32.62], [-8.1, 5.88, 32.49], [-5.28, 6.27, 31.79], [-2.72, 2.1, 30.66], [0.07, 2.32, 29.61], [-7.12, 5.25, 29.64], [-3.2, 4.9, 29.73], [-6.24, 9.3, 43.56], [-2.65, 9.12, 43.28], [-0.48, 5.23, 43.46], [2.25, 5.66, 42.47], [-4.52, 8.08, 41.29], [-1.64, 8.41, 40.78], [0.06, 4.84, 40.69], [-5.02, 10.8, 40.29], [-4.37, 7.98, 38.13], [-0.63, 7.72, 37.86], [1.17, 4.04, 37.84], [-4.91, 10.72, 37.21], [-2.56, 6.7, 35.88], [0.27, 7.07, 35.25], [2.07, 3.41, 35.22], [-3.1, 9.44, 34.96], [-2.45, 6.67, 32.66], [1.31, 6.32, 32.58], [-5.86, 9.03, 32.46], [-3.07, 9.4, 31.74], [-0.52, 5.19, 30.68], [2.11, 5.76, 29.35], [-4.78, 8.26, 29.42], [-0.95, 8.01, 29.45]], "largest_force_eV_per_A": 0.023}, "notes_on_the_results": {"warnings": ["Alone, the slab of HfPdSn has states deep in its gap, as a face that isn't fully reconstructed does. Its bare levels, the dipole and the work may therefore be far from a real surface's, and so may the line-up where the crystals hardly bond."]}, "run_times": ["structure search with the learned potential PET-MAD and D3 (138 atoms): 183 s on 16 vCPUs (Intel Xeon).", "r²SCAN+rVV10 potentials and edges of a bulk crystal in our DFT code (3 atoms): 12 s on 16 vCPUs (Intel Xeon).", "HSE06 band edges of a bulk crystal in our DFT code (3 atoms): 8 s on 16 vCPUs (AMD EPYC).", "r²SCAN+rVV10 relaxation of a slab in our DFT code, 3 runs (48 to 138 atoms): 48 to 544 s each on 16 vCPUs (AMD EPYC).", "r²SCAN+rVV10 single point of a slab in our DFT code (138 atoms): 283 s on 60 vCPUs (Intel Xeon).", "r²SCAN+rVV10 single point of a slab in our DFT code, 2 runs (48 to 90 atoms): 55 to 248 s each on 16 vCPUs (AMD EPYC)."]}